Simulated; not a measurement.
{"formula": "Sc2CuZn", "space_group": "P4/mmm", "property": "plasma frequency and Fermi velocity", "method": {"name": "r²SCAN", "program": "The DFT code and BoltzTraP2 26.3.1", "known_error": "In our tests on 28 metals, its plasma frequencies missed the measured ones by 13% in the median and were mostly too high, most of all in the magnets Fe and FeSn, at 1.7 and 2.6 times the measured."}, "notes": ["BoltzTraP2 interpolated the bands from 1694 irreducible k-points. The sums over the Fermi surface are at 300 K, without spin–orbit coupling. The plasma frequency is Drude's, unscreened. All electrons are taken to have one mean free path λ, which isn't calculated. Correlations that make electrons heavier are left out."], "structure": {"cell": {"a": 4.642, "c": 3.289}, "sites": [["Sc", "2e", 0, 0.5, 0.5], ["Cu", "1a", 0, 0, 0], ["Zn", "1c", 0.5, 0.5, 0]], "relaxed_in": "r²SCAN", "starting_structure": "a guess, made by putting other elements into a known structure and scaling its cell"}, "values": {"plasma_frequency_eV": 4.64, "rms_fermi_velocity_1e5_m_per_s": 4.65, "resistivity_times_mean_free_path_1e-16_ohm_m2": 11.1, "lowest_plasma_frequency_eV": 4.49, "highest_plasma_frequency_eV": 4.91, "resistivity_times_mean_free_path_along_best_axis_1e-16_ohm_m2": 10.3, "resistivity_times_mean_free_path_along_worst_axis_1e-16_ohm_m2": 11.6}, "ground_state": {"method": "r²SCAN", "program": "dft", "energy_above_hull_meV_per_atom": 10, "magnetic_order": "none"}, "notes_on_the_results": {"notes": ["The plasma frequency is 4.49 eV in the ab plane and 4.91 along c, with a root mean square of 4.64. On their own k-mesh, these sums have 0.67 states per eV and atom at the Fermi level.", "The resistivity times λ is 11.6 × 10⁻¹⁶ Ω m² in the ab plane and 10.3 along c, with a harmonic mean of 11.1."]}, "run_times": {"this_property": ["r²SCAN single point with band energies, 6 runs (4 atoms, 588 k-points): from 13 s (bands at 110 k-points) to 29 s (bands at 320 k-points) on 4 vCPUs (Intel Xeon), summing to 2.2 min.", "r²SCAN single point with band energies (4 atoms, 588 k-points, bands at 1,694 k-points): 17 s on 16 vCPUs (Intel Xeon).", "BoltzTraP2, band interpolation and Boltzmann transport, 4 runs (4 atoms, 4 bands): from 6 s (110 irreducible k-points) to 20 s (1,694 irreducible k-points) on 4 vCPUs (Intel Xeon), summing to 41 s.", "Together these used 16 vCPU-minutes."]}}